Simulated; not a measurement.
{"series": "The (100) films of NiAl (CsCl type) with both faces ending in Al", "what_changes": "the thickness", "about": "These values are gathered from the members' own records, and the series may have further members that aren't given here. A pair of members is compared in the methods that have both. The methods disagree on it if two put it in opposite orders, each by more than any stated margin, and it's otherwise too close to tell if one is within that margin. Signs are counted likewise. A percentage is null where the mean size is within the margin. Agreement between methods doesn't show that they're right.", "quantities": [{"quantity": "the ballistic conductance per area along [010], in 1/(fΩ m²)", "methods_and_checks": ["Plane-wave DFT in VASP, for perfect, free-standing cuts through the crystal, relaxed in r²SCAN in their shortest repeat, and scaled to each other method's lattice. Sizes are nominal. The ballistic conductance counts the open channels at 300 K, and isn't a resistivity. It hasn't been checked against measurements."], "members": [{"member": "0.43 nm, of Al2Ni", "r²SCAN": 1.52, "PBEsol": 1.5, "RPBE": 1.42}, {"member": "0.72 nm, of Al3Ni2", "note": "It has moments in r²SCAN, unlike the bulk in these runs. r²SCAN tends to overestimate a metal's moments, so they may be too large or spurious. Only r²SCAN's values are of a state with spin, as the other methods' final runs have none, which is part of their spread. In r²SCAN two starts ended in different states of the spins, and this is the lowest that we found. In r²SCAN its moments gain under 5 meV, and weren't checked on denser k-points, so the state with no spin may be as low.", "r²SCAN": 1.12, "PBEsol": 1.26, "RPBE": 1.25}, {"member": "1.29 nm, of Al5Ni4", "r²SCAN": 0.926, "PBEsol": 0.957, "RPBE": 0.956}, {"member": "1.86 nm, of Al7Ni6", "r²SCAN": 0.974, "PBEsol": 0.989, "RPBE": 0.979}, {"member": "3.00 nm, of Al11Ni10", "r²SCAN": 0.963, "PBEsol": 0.98, "RPBE": 0.962}], "agreement": {"margin": 0.03, "all methods": {"on_each_member's_sign": {"agree": 5, "disagree": 0}, "on_each_pair's_order": {"agree": 7, "disagree": 0, "too_close_to_tell": 3}}, "PBEsol against r²SCAN": {"on_each_member's_sign": {"agree": 5, "disagree": 0}, "on_each_pair's_order": {"agree": 8, "disagree": 0, "too_close_to_tell": 2}, "mean_difference": 0.0366, "mean_absolute_difference_as_percent_of_the_mean_size": 4.1, "mean_absolute_difference_in_changes_between_members_as_percent_of_their_mean_size": 25.0}, "RPBE against r²SCAN": {"on_each_member's_sign": {"agree": 5, "disagree": 0}, "on_each_pair's_order": {"agree": 7, "disagree": 0, "too_close_to_tell": 3}, "mean_difference": 0.0128, "mean_absolute_difference_as_percent_of_the_mean_size": 4.8, "mean_absolute_difference_in_changes_between_members_as_percent_of_their_mean_size": 36.5}}}, {"quantity": "the ballistic conductance per area along [011], in 1/(fΩ m²)", "methods_and_checks": ["Plane-wave DFT in VASP, for perfect, free-standing cuts through the crystal, relaxed in r²SCAN in their shortest repeat, and scaled to each other method's lattice. Sizes are nominal. The ballistic conductance counts the open channels at 300 K, and isn't a resistivity. It hasn't been checked against measurements."], "members": [{"member": "0.43 nm, of Al2Ni", "r²SCAN": 1.54, "PBEsol": 1.52, "RPBE": 1.42}, {"member": "0.72 nm, of Al3Ni2", "note": "It has moments in r²SCAN, unlike the bulk in these runs. r²SCAN tends to overestimate a metal's moments, so they may be too large or spurious. Only r²SCAN's values are of a state with spin, as the other methods' final runs have none, which is part of their spread. In r²SCAN two starts ended in different states of the spins, and this is the lowest that we found. In r²SCAN its moments gain under 5 meV, and weren't checked on denser k-points, so the state with no spin may be as low.", "r²SCAN": 1.14, "PBEsol": 1.29, "RPBE": 1.28}, {"member": "1.29 nm, of Al5Ni4", "r²SCAN": 0.946, "PBEsol": 0.97, "RPBE": 0.963}, {"member": "1.86 nm, of Al7Ni6", "r²SCAN": 0.991, "PBEsol": 1.01, "RPBE": 0.996}, {"member": "3.00 nm, of Al11Ni10", "r²SCAN": 0.985, "PBEsol": 0.999, "RPBE": 0.975}], "agreement": {"margin": 0.03, "all methods": {"on_each_member's_sign": {"agree": 5, "disagree": 0}, "on_each_pair's_order": {"agree": 8, "disagree": 0, "too_close_to_tell": 2}}, "PBEsol against r²SCAN": {"on_each_member's_sign": {"agree": 5, "disagree": 0}, "on_each_pair's_order": {"agree": 8, "disagree": 0, "too_close_to_tell": 2}, "mean_difference": 0.0374, "mean_absolute_difference_as_percent_of_the_mean_size": 4.1, "mean_absolute_difference_in_changes_between_members_as_percent_of_their_mean_size": 26.1}, "RPBE against r²SCAN": {"on_each_member's_sign": {"agree": 5, "disagree": 0}, "on_each_pair's_order": {"agree": 8, "disagree": 0, "too_close_to_tell": 2}, "mean_difference": 0.0064, "mean_absolute_difference_as_percent_of_the_mean_size": 5.2, "mean_absolute_difference_in_changes_between_members_as_percent_of_their_mean_size": 40.7}}}, {"quantity": "the excess energy over the bulk and any surplus element, for the nominal surface, as a mean of both faces, in J/m²", "methods_and_checks": ["Plane-wave DFT in VASP, for perfect, free-standing cuts through the crystal, relaxed in r²SCAN in their shortest repeat, and scaled to each other method's lattice. Sizes are nominal. The ballistic conductance counts the open channels at 300 K, and isn't a resistivity. It hasn't been checked against measurements."], "members": [{"member": "0.43 nm, of Al2Ni", "r²SCAN": 1.45, "PBEsol": 1.45, "RPBE": 1.22}, {"member": "0.72 nm, of Al3Ni2", "note": "It has moments in r²SCAN, unlike the bulk in these runs. r²SCAN tends to overestimate a metal's moments, so they may be too large or spurious. Only r²SCAN's values are of a state with spin, as the other methods' final runs have none, which is part of their spread. In r²SCAN two starts ended in different states of the spins, and this is the lowest that we found. In r²SCAN its moments gain under 5 meV, and weren't checked on denser k-points, so the state with no spin may be as low.", "r²SCAN": 1.5, "PBEsol": 1.53, "RPBE": 1.29}, {"member": "1.29 nm, of Al5Ni4", "r²SCAN": 1.48, "PBEsol": 1.51, "RPBE": 1.28}, {"member": "1.86 nm, of Al7Ni6", "r²SCAN": 1.49, "PBEsol": 1.51, "RPBE": 1.29}, {"member": "3.00 nm, of Al11Ni10", "r²SCAN": 1.49, "PBEsol": 1.52, "RPBE": 1.28}], "agreement": {"margin": 0.03, "all methods": {"on_each_member's_sign": {"agree": 5, "disagree": 0}, "on_each_pair's_order": {"agree": 3, "disagree": 0, "too_close_to_tell": 7}}, "PBEsol against r²SCAN": {"on_each_member's_sign": {"agree": 5, "disagree": 0}, "on_each_pair's_order": {"agree": 3, "disagree": 0, "too_close_to_tell": 7}, "mean_difference": 0.022, "mean_absolute_difference_as_percent_of_the_mean_size": 1.5, "mean_absolute_difference_in_changes_between_members_as_percent_of_their_mean_size": null}, "RPBE against r²SCAN": {"on_each_member's_sign": {"agree": 5, "disagree": 0}, "on_each_pair's_order": {"agree": 3, "disagree": 0, "too_close_to_tell": 7}, "mean_difference": -0.21, "mean_absolute_difference_as_percent_of_the_mean_size": 14.2, "mean_absolute_difference_in_changes_between_members_as_percent_of_their_mean_size": null}}}]}